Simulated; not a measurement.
{"material": "P4/nmm Ba₂OTe(001) on Pmc2₁ AlGaN₂(010) [wurtzite (10-10)]", "family": "junctions of semiconductors and insulators", "design": {"substrate": "AlGaN2", "film": "Ba2OTe", "fit": 1}, "method": "One abrupt interface between two stoichiometric slabs in vacuum, at 0 K, with the film strained to the substrate. Indices are on the axes of each space group's standard setting. Each crystal was relaxed beforehand in r²SCAN+rVV10 in VASP. The learned potential PET-MAD ranked its faces and endings, and with D3 chose the arrangement, and but for magnetic metals and some other magnets set the film's thinning and inner displacements and each slab's far face, which DFT holds as they are. r²SCAN+rVV10 in our DFT code (PAW, 480 eV, dipole correction) relaxed up to 6 Å on each side of the interface, and the same atoms of each slab alone, for up to three pairs of endings. The values are those of the pair with the highest work of separation less the cost of its two cuts, which is the potential's less what the bare slabs gain in DFT. Band edges are those of the unstrained bulk crystals in HSE06, plus any spin–orbit shift from r²SCAN in VASP, lined up by the atoms' potentials in each slab's middle, and followed to the interface along any field there.", "check_against_measurements": {"summary": "The valence offsets were compared with published measurements on 103 pairs, whatever face was measured, and the conduction offsets on 40, many of them derived from measured gaps. They were 0.91 and 0.93 eV off (root mean square). Half of the valence offsets were within 0.38 eV, but 19 missed by over 1 eV, and the worst by 3.9 eV. Sorted afterwards, those with a face that is said to be made neutral by a partly filled plane, or with a warning of a field, did no better than predicting no change, and those with a gap of over 6 eV were about 1.2 eV off. The work and the dipole are unchecked. About a fifth of the library was added after this comparison: most of its magnets, ordered alloys and semimetals, every crystal of over 24 atoms, and those with Pr, Nd or a noble gas.", "properties": {"valence offset": {"bar": "missed, with a mean error in a change of 0.92 eV, against a bar of 0.35 and 1.76 for predicting no change", "least_change_taken_as_resolved": "0.95 eV"}, "conduction offset": {"bar": "missed, with a mean error in a change of 0.70 eV, against a bar of 0.35 and 1.42 for predicting no change", "least_change_taken_as_resolved": "0.95 eV"}}}, "warnings": ["Under this face, AlGaN₂'s ordered cell has planes with unlike shares of Ga and Al, where a random alloy's are alike. So its bare levels and the values belong to this ordering and ending, and needn't be the alloy's.", "AlGaN₂ is a small ordered cell, which stands for a crystal whose mixed atoms are usually disordered. Its gap and band edges may differ from a random one's by a few tenths of an eV.", "Nothing tests how far the two crystals would react in time, or whether this interface could be grown. Other faces, endings or oxygen contents can give very different values."], "substrate": {"formula": "AlGaN2", "space_group": "Pmc2_1", "lattice_lengths_A": [3.141, 5.435, 5.088], "face": "(010)", "cells_in_the_ending": 1, "outer_planes_before_relaxing": "GaN, AlN at 0.9 Å, AlN at 2.7 Å", "on_the_relaxed_bare_face": "each element's outermost atom lies at a depth of 0.0 Å for N, 0.2 Å for Ga and 0.8 Å for Al", "hse06_gap_eV": 4.39, "r2scan_rvv10_gap_without_spin_orbit_coupling_eV": 3.55, "spin_orbit_coupling_included": true, "bare_ionisation_energy_eV": 6.84, "bare_electron_affinity_eV": 2.45}, "film": {"formula": "Ba2OTe", "space_group": "P4/nmm", "lattice_lengths_A": [5.042, 5.042, 9.982], "face": "(001)", "cells_in_the_ending": 1, "outer_planes_before_relaxing": "Ba, Te at 0.4 Å, O at 2.4 Å", "on_the_relaxed_bare_face": "each element's outermost atom lies at a depth of 0.0 Å for Ba, 0.3 Å for Te and 2.4 Å for O", "note": "The lattice lengths are the unstrained crystal's, and the bare levels the strained film's.", "hse06_gap_eV": 2.42, "r2scan_rvv10_gap_without_spin_orbit_coupling_eV": 2.1, "spin_orbit_coupling_included": true, "bare_ionisation_energy_eV": 4.47, "bare_electron_affinity_eV": 2.05}, "fit": "3 cells of Ba₂OTe(001) on 5 of AlGaN₂(010), with [100] along [001], in 79.9 Å² and 208 atoms; the film is strained by +3.9% and +0.9% in the plane and −0.6% along its normal", "values": {"valence_offset_eV": 0.54, "conduction_offset_eV": -1.44, "work_of_separation_J_per_m2": 1.15, "shortest_distance_across_A": 2.68, "interface_dipole_eV": -1.83, "alignment": "straddling (type I), with the lower conduction edge in Ba₂OTe and the higher valence edge in Ba₂OTe"}, "standard_errors": {}, "definitions": {"valence_offset_eV": "The film's valence edge less the substrate's.", "conduction_offset_eV": "The film's conduction edge less the substrate's.", "work_of_separation_J_per_m2": "The energy to part the interface into two relaxed slabs, with the film still strained.", "shortest_distance_across_A": "The shortest distance between an atom of the substrate and one of the film.", "interface_dipole_eV": "How far joining raises the film's levels against the substrate's, from where a common vacuum level puts them."}, "search": ["the learned potential PET-MAD, with D3's dispersion, relaxed 32 placings, and has a work of separation of 1.16 J/m² for this one", "AlGaN₂ ends, before relaxing and in one cell of its face, in GaN, AlN at 0.9 Å, AlN at 2.7 Å", "Ba₂OTe ends, before relaxing and in one cell of its face, in Ba, Te at 0.4 Å, O at 2.4 Å", "AlGaN₂'s indices are on its ordered cell's axes, and its (010) is the (10-10) face of its parent wurtzite"], "other_endings": [], "bonding": "shortest distance across 2.68 Å (Ba–N, the film's atom first); contacts within 1.17 times their covalent radii and 0.7 Å of both atoms' shortest: Ba–N 5.0 per nm² at 2.68–2.89 Å, Te–Ga 3.8 per nm² at 2.80–2.89 Å, Ba–Al 1.3 per nm² at 3.24 Å", "structure": {"cell_A": [[0.0, 5.088, 0.0], [-15.707, 0.0, 0.0], [0.0, 0.0, 51.84]], "symbols": "Ga N Al N N Al N Ga Ga N Al N N Al N Ga Ga N Al N N Al N Ga Ga N Al N N Al N Ga Ga N Al N N Al N Ga Ga N Al N N Al N Ga Ga N Al N N Al N Ga Ga N Al N N Al N Ga Ga N Al N N Al N Ga Ga N Al N N Al N Ga Ga N Al N N Al N Ga Ga N Al N N Al N Ga Ga N Al N N Al N Ga Ga N Al N N Al N Ga Ga N Al N N Al N Ga Ga N Al N N Al N Ga Ga N Al N N Al N Ga Ga N Al N N Al N Ga Ga N Al N N Al N Ga Ga N Al N N Al N Ga Ba Te O Ba Ba O Te Ba Ba Te O Ba Ba O Te Ba Ba Te O Ba Ba O Te Ba Ba Te O Ba Ba O Te Ba Ba Te O Ba Ba O Te Ba Ba Te O Ba Ba O Te Ba", "substrate_atoms": 160, "positions_from_the_learned_potential_A": [[-12.57, 0.17, 6.82], [-12.57, 1.96, 6.61], [-10.99, 2.53, 7.37], [-10.99, 4.42, 7.47], [-11.0, 1.89, 9.21], [-11.0, 0.01, 9.29], [-12.57, 4.5, 10.12], [-12.57, 2.53, 10.14], [-12.57, 0.0, 11.98], [-12.57, 1.96, 12.01], [-11.0, 2.54, 12.88], [-11.0, 4.43, 12.92], [-11.0, 1.89, 14.64], [-11.0, 0.0, 14.68], [-12.57, 4.51, 15.55], [-12.57, 2.55, 15.58], [-12.57, 0.0, 17.41], [-12.57, 1.96, 17.44], [-11.0, 2.54, 18.31], [-11.0, 4.43, 18.35], [-11.0, 1.89, 20.08], [-11.0, 0.0, 20.12], [-12.57, 4.51, 20.99], [-12.57, 2.55, 21.02], [-12.57, 5.08, 22.83], [-12.57, 1.95, 22.88], [-11.01, 2.56, 23.72], [-11.0, 4.44, 23.77], [-11.01, 1.9, 25.56], [-11.03, 5.08, 25.56], [-12.57, 4.54, 26.43], [-12.56, 2.66, 26.48], [-9.42, 0.17, 6.82], [-9.42, 1.96, 6.61], [-7.85, 2.53, 7.37], [-7.85, 4.42, 7.47], [-7.85, 1.89, 9.21], [-7.85, 0.01, 9.29], [-9.42, 4.5, 10.12], [-9.42, 2.53, 10.14], [-9.42, 0.0, 11.98], [-9.42, 1.96, 12.01], [-7.85, 2.54, 12.88], [-7.85, 4.43, 12.92], [-7.85, 1.89, 14.64], [-7.85, 0.0, 14.68], [-9.42, 4.51, 15.55], [-9.42, 2.55, 15.58], [-9.42, 0.0, 17.41], [-9.42, 1.96, 17.44], [-7.85, 2.54, 18.31], [-7.85, 4.43, 18.35], [-7.85, 1.89, 20.08], [-7.85, 0.0, 20.12], [-9.42, 4.51, 20.99], [-9.42, 2.55, 21.02], [-9.42, 5.08, 22.85], [-9.43, 1.96, 22.89], [-7.83, 2.56, 23.7], [-7.85, 4.44, 23.77], [-7.83, 1.88, 25.48], [-7.81, 5.08, 25.59], [-9.42, 4.5, 26.35], [-9.39, 2.68, 26.12], [-6.28, 0.17, 6.82], [-6.28, 1.96, 6.61], [-4.71, 2.53, 7.37], [-4.71, 4.42, 7.47], [-4.71, 1.89, 9.21], [-4.71, 0.01, 9.29], [-6.28, 4.5, 10.12], [-6.28, 2.53, 10.14], [-6.28, 0.0, 11.98], [-6.28, 1.96, 12.01], [-4.71, 2.54, 12.88], [-4.71, 4.43, 12.92], [-4.71, 1.89, 14.64], [-4.71, 0.0, 14.68], [-6.28, 4.51, 15.55], [-6.28, 2.55, 15.58], [-6.28, 0.0, 17.41], [-6.28, 1.96, 17.44], [-4.71, 2.54, 18.31], [-4.71, 4.43, 18.35], [-4.71, 1.89, 20.08], [-4.71, 0.0, 20.12], [-6.28, 4.51, 20.99], [-6.28, 2.55, 21.02], [-6.28, 5.08, 22.84], [-6.26, 1.96, 22.88], [-4.71, 2.56, 23.77], [-4.71, 4.44, 23.75], [-4.71, 1.9, 25.61], [-4.71, 5.07, 25.53], [-6.25, 4.52, 26.4], [-6.32, 2.64, 26.43], [-3.14, 0.17, 6.82], [-3.14, 1.96, 6.61], [-1.57, 2.53, 7.37], [-1.57, 4.42, 7.47], [-1.57, 1.89, 9.21], [-1.57, 0.01, 9.29], [-3.14, 4.5, 10.12], [-3.14, 2.53, 10.14], [-3.14, 0.0, 11.98], [-3.14, 1.96, 12.01], [-1.57, 2.54, 12.88], [-1.57, 4.43, 12.92], [-1.57, 1.89, 14.64], [-1.57, 0.0, 14.68], [-3.14, 4.51, 15.55], [-3.14, 2.55, 15.58], [-3.14, 0.0, 17.41], [-3.14, 1.96, 17.44], [-1.57, 2.54, 18.31], [-1.57, 4.43, 18.35], [-1.57, 1.89, 20.08], [-1.57, 0.0, 20.12], [-3.14, 4.51, 20.99], [-3.14, 2.55, 21.02], [-3.14, 5.08, 22.84], [-3.16, 1.96, 22.88], [-1.59, 2.56, 23.7], [-1.58, 4.44, 23.77], [-1.59, 1.88, 25.47], [-1.61, 5.08, 25.59], [-3.17, 4.52, 26.39], [-3.09, 2.64, 26.41], [-0.0, 0.17, 6.82], [-15.71, 1.96, 6.61], [-14.14, 2.53, 7.37], [-14.14, 4.42, 7.47], [-14.14, 1.89, 9.21], [-14.14, 0.01, 9.29], [-0.0, 4.5, 10.12], [-0.0, 2.53, 10.14], [0.0, 0.0, 11.98], [0.0, 1.96, 12.01], [-14.14, 2.54, 12.88], [-14.14, 4.43, 12.92], [-14.14, 1.89, 14.64], [-14.14, 0.0, 14.68], [0.0, 4.51, 15.55], [0.0, 2.55, 15.58], [0.0, 0.0, 17.41], [0.0, 1.96, 17.44], [-14.14, 2.54, 18.31], [-14.14, 4.43, 18.35], [-14.14, 1.89, 20.08], [-14.14, 0.0, 20.12], [0.0, 4.51, 20.99], [0.0, 2.55, 21.02], [-0.01, 5.08, 22.85], [-15.7, 1.96, 22.89], [-14.12, 2.56, 23.73], [-14.13, 4.44, 23.77], [-14.12, 1.9, 25.57], [-14.11, 5.08, 25.55], [-0.0, 4.51, 26.35], [-0.04, 2.67, 26.15], [-2.01, 2.3, 45.23], [-4.63, 4.85, 44.92], [-2.01, 2.31, 42.87], [-4.64, 2.3, 42.03], [-2.03, 4.84, 41.96], [-4.64, 4.84, 41.14], [-2.02, 2.3, 39.05], [-4.64, 4.84, 38.71], [-2.02, 2.3, 35.38], [-4.63, 4.84, 35.05], [-2.02, 2.3, 32.95], [-4.63, 2.31, 32.13], [-2.04, 4.85, 32.01], [-4.64, 4.84, 31.29], [-2.03, 2.27, 29.06], [-4.67, 4.9, 28.74], [-12.48, 2.3, 45.23], [-15.1, 4.85, 44.92], [-12.48, 2.31, 42.87], [-15.11, 2.3, 42.03], [-12.5, 4.84, 41.96], [-15.11, 4.84, 41.14], [-12.49, 2.3, 39.05], [-15.11, 4.84, 38.71], [-12.49, 2.3, 35.38], [-15.11, 4.84, 35.05], [-12.49, 2.3, 32.95], [-15.13, 2.32, 32.18], [-12.49, 4.85, 32.14], [-15.12, 4.84, 31.34], [-12.49, 2.33, 29.25], [-14.92, 4.94, 28.86], [-7.25, 2.3, 45.23], [-9.86, 4.85, 44.92], [-7.25, 2.31, 42.87], [-9.88, 2.3, 42.03], [-7.26, 4.84, 41.96], [-9.87, 4.84, 41.14], [-7.25, 2.3, 39.05], [-9.87, 4.84, 38.71], [-7.25, 2.3, 35.38], [-9.87, 4.84, 35.05], [-7.25, 2.3, 32.95], [-9.85, 2.32, 32.2], [-7.23, 4.85, 32.03], [-9.87, 4.84, 31.36], [-7.25, 2.28, 29.1], [-10.04, 4.95, 28.89]], "relaxed_positions_A": [[-12.57, 0.17, 6.82], [-12.57, 1.96, 6.61], [-10.99, 2.53, 7.37], [-10.99, 4.42, 7.47], [-11.0, 1.89, 9.21], [-11.0, 0.01, 9.29], [-12.57, 4.5, 10.12], [-12.57, 2.53, 10.14], [-12.57, 0.0, 11.98], [-12.57, 1.96, 12.01], [-11.0, 2.54, 12.88], [-11.0, 4.43, 12.92], [-11.0, 1.89, 14.64], [-11.0, 0.0, 14.68], [-12.57, 4.51, 15.55], [-12.57, 2.55, 15.58], [-12.57, 0.0, 17.41], [-12.57, 1.96, 17.44], [-11.0, 2.54, 18.31], [-11.0, 4.43, 18.35], [-11.0, 1.89, 20.08], [-11.0, 0.0, 20.12], [-12.57, 4.51, 20.99], [-12.57, 2.55, 21.02], [-12.57, 5.08, 22.84], [-12.57, 1.96, 22.88], [-11.01, 2.56, 23.73], [-11.0, 4.44, 23.77], [-11.01, 1.89, 25.55], [-11.03, 5.07, 25.57], [-12.57, 4.53, 26.42], [-12.56, 2.65, 26.49], [-9.42, 0.17, 6.82], [-9.42, 1.96, 6.61], [-7.85, 2.53, 7.37], [-7.85, 4.42, 7.47], [-7.85, 1.89, 9.21], [-7.85, 0.01, 9.29], [-9.42, 4.5, 10.12], [-9.42, 2.53, 10.14], [-9.42, 0.0, 11.98], [-9.42, 1.96, 12.01], [-7.85, 2.54, 12.88], [-7.85, 4.43, 12.92], [-7.85, 1.89, 14.64], [-7.85, 0.0, 14.68], [-9.42, 4.51, 15.55], [-9.42, 2.55, 15.58], [-9.42, 0.0, 17.41], [-9.42, 1.96, 17.44], [-7.85, 2.54, 18.31], [-7.85, 4.43, 18.35], [-7.85, 1.89, 20.08], [-7.85, 0.0, 20.12], [-9.42, 4.51, 20.99], [-9.42, 2.55, 21.02], [-9.42, 5.09, 22.86], [-9.43, 1.97, 22.88], [-7.83, 2.55, 23.7], [-7.85, 4.44, 23.77], [-7.83, 1.87, 25.47], [-7.81, 5.07, 25.59], [-9.42, 4.49, 26.34], [-9.39, 2.67, 26.14], [-6.28, 0.17, 6.82], [-6.28, 1.96, 6.61], [-4.71, 2.53, 7.37], [-4.71, 4.42, 7.47], [-4.71, 1.89, 9.21], [-4.71, 0.01, 9.29], [-6.28, 4.5, 10.12], [-6.28, 2.53, 10.14], [-6.28, 0.0, 11.98], [-6.28, 1.96, 12.01], [-4.71, 2.54, 12.88], [-4.71, 4.43, 12.92], [-4.71, 1.89, 14.64], [-4.71, 0.0, 14.68], [-6.28, 4.51, 15.55], [-6.28, 2.55, 15.58], [-6.28, 0.0, 17.41], [-6.28, 1.96, 17.44], [-4.71, 2.54, 18.31], [-4.71, 4.43, 18.35], [-4.71, 1.89, 20.08], [-4.71, 0.0, 20.12], [-6.28, 4.51, 20.99], [-6.28, 2.55, 21.02], [-6.28, 5.09, 22.84], [-6.26, 1.96, 22.87], [-4.71, 2.56, 23.78], [-4.71, 4.44, 23.75], [-4.71, 1.89, 25.61], [-4.71, 5.07, 25.53], [-6.25, 4.51, 26.39], [-6.33, 2.64, 26.43], [-3.14, 0.17, 6.82], [-3.14, 1.96, 6.61], [-1.57, 2.53, 7.37], [-1.57, 4.42, 7.47], [-1.57, 1.89, 9.21], [-1.57, 0.01, 9.29], [-3.14, 4.5, 10.12], [-3.14, 2.53, 10.14], [-3.14, 0.0, 11.98], [-3.14, 1.96, 12.01], [-1.57, 2.54, 12.88], [-1.57, 4.43, 12.92], [-1.57, 1.89, 14.64], [-1.57, 0.0, 14.68], [-3.14, 4.51, 15.55], [-3.14, 2.55, 15.58], [-3.14, 0.0, 17.41], [-3.14, 1.96, 17.44], [-1.57, 2.54, 18.31], [-1.57, 4.43, 18.35], [-1.57, 1.89, 20.08], [-1.57, 0.0, 20.12], [-3.14, 4.51, 20.99], [-3.14, 2.55, 21.02], [-3.14, 5.09, 22.84], [-3.16, 1.96, 22.87], [-1.59, 2.56, 23.7], [-1.58, 4.44, 23.77], [-1.59, 1.87, 25.47], [-1.61, 5.07, 25.59], [-3.17, 4.51, 26.38], [-3.09, 2.64, 26.42], [-0.0, 0.17, 6.82], [-15.71, 1.96, 6.61], [-14.14, 2.53, 7.37], [-14.14, 4.42, 7.47], [-14.14, 1.89, 9.21], [-14.14, 0.01, 9.29], [-0.0, 4.5, 10.12], [-0.0, 2.53, 10.14], [0.0, 0.0, 11.98], [0.0, 1.96, 12.01], [-14.14, 2.54, 12.88], [-14.14, 4.43, 12.92], [-14.14, 1.89, 14.64], [-14.14, 0.0, 14.68], [0.0, 4.51, 15.55], [0.0, 2.55, 15.58], [0.0, 0.0, 17.41], [0.0, 1.96, 17.44], [-14.14, 2.54, 18.31], [-14.14, 4.43, 18.35], [-14.14, 1.89, 20.08], [-14.14, 0.0, 20.12], [0.0, 4.51, 20.99], [0.0, 2.55, 21.02], [-0.01, 5.09, 22.85], [-15.7, 1.96, 22.88], [-14.12, 2.56, 23.74], [-14.13, 4.44, 23.76], [-14.12, 1.89, 25.56], [-14.11, 5.07, 25.56], [0.0, 4.5, 26.35], [-0.04, 2.66, 26.17], [-2.01, 2.31, 45.29], [-4.63, 4.85, 44.97], [-2.01, 2.31, 42.92], [-4.64, 2.3, 42.08], [-2.03, 4.85, 42.01], [-4.64, 4.85, 41.19], [-2.02, 2.3, 39.1], [-4.64, 4.85, 38.77], [-2.02, 2.3, 35.43], [-4.64, 4.85, 35.1], [-2.02, 2.3, 33.01], [-4.63, 2.31, 32.18], [-2.04, 4.85, 32.06], [-4.64, 4.84, 31.3], [-2.03, 2.27, 29.08], [-4.67, 4.89, 28.77], [-12.48, 2.31, 45.29], [-15.1, 4.85, 44.97], [-12.48, 2.31, 42.92], [-15.12, 2.3, 42.08], [-12.5, 4.85, 42.01], [-15.11, 4.85, 41.19], [-12.49, 2.3, 39.1], [-15.11, 4.85, 38.77], [-12.49, 2.3, 35.43], [-15.11, 4.85, 35.1], [-12.49, 2.3, 33.01], [-15.13, 2.31, 32.24], [-12.5, 4.85, 32.18], [-15.12, 4.84, 31.35], [-12.49, 2.32, 29.27], [-14.93, 4.93, 28.88], [-7.25, 2.31, 45.29], [-9.87, 4.85, 44.97], [-7.25, 2.31, 42.92], [-9.88, 2.3, 42.08], [-7.27, 4.85, 42.01], [-9.87, 4.85, 41.19], [-7.25, 2.3, 39.1], [-9.87, 4.85, 38.77], [-7.25, 2.3, 35.43], [-9.87, 4.85, 35.1], [-7.25, 2.3, 33.01], [-9.85, 2.31, 32.25], [-7.23, 4.85, 32.07], [-9.87, 4.84, 31.37], [-7.26, 2.27, 29.11], [-10.03, 4.94, 28.91]], "largest_force_eV_per_A": 0.068}, "run_times": ["structure search with the learned potential PET-MAD and D3 (208 atoms): 452 s on 16 vCPUs (AMD EPYC).", "r²SCAN+rVV10 potentials and edges of a bulk crystal in our DFT code, 2 runs (8 atoms): 5 to 6 s each on 16 vCPUs (AMD EPYC).", "HSE06 band edges of a bulk crystal in our DFT code, 2 runs (8 atoms): 7 to 8 s each on 16 vCPUs (AMD EPYC).", "r²SCAN+rVV10 relaxation of a slab in our DFT code, 3 runs (48 to 208 atoms): 48 to 328 s each on 16 vCPUs (AMD EPYC).", "r²SCAN+rVV10 single point of a slab in our DFT code, 3 runs (48 to 208 atoms): 41 to 301 s each on 16 vCPUs (AMD EPYC, Intel Xeon)."]}